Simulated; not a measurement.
{"material": "R-3c Ti₂O₃(01-12) on P31c Si₃N₄(10-10)", "family": "metals on semiconductors and insulators", "design": {"substrate": "Si3N4 P31c", "film": "Ti2O3", "fit": 1}, "method": "One abrupt interface between two stoichiometric slabs in vacuum, at 0 K, with the film strained to the substrate. Indices are on the axes of each space group's standard setting. Each crystal was relaxed beforehand in r²SCAN+rVV10 in VASP. The learned potential PET-MAD ranked its faces and endings, and with D3 chose the arrangement, and but for magnetic metals and some other magnets set the film's thinning and inner displacements and each slab's far face, which DFT holds as they are. r²SCAN+rVV10 in our DFT code (PAW, 480 eV, dipole correction) relaxed up to 6 Å on each side of the interface, and the same atoms of each slab alone, for up to three pairs of endings. The values are those of the pair with the highest work of separation less the cost of its two cuts, which is the potential's less what the bare slabs gain in DFT. Band edges are those of the unstrained bulk crystals in HSE06, plus any spin–orbit shift from r²SCAN in VASP, lined up by the atoms' potentials in each slab's middle, and followed to the interface along any field there.", "check_against_measurements": {"summary": "The barriers were compared with published measurements on 249 pairs, whatever face was measured and with a pair's two barriers related by its measured gap, and were 0.45 eV off for electrons and 0.53 for holes (root mean square), with the largest misses on wide gaps. Their differences between two substrates under one metal beat predicting none, though for electrons only narrowly without the gaps of over 5 eV, but those between two metals on one substrate didn't: they were 0.44 eV off against 0.38, though 70% of those measured at 0.2 eV or more had the right sign. The works were compared with those of 62 pairs, mostly from liquid drops on ceramics or glass and then raised by 28% (the median by which the solid metals' calculated surface energies exceed their liquids' measured surface tensions), and were 0.76 J/m² too high on average, most of all on nitrides, SiC and diamond, and their differences were worse than predicting none (1.04 against 0.54 J/m²). The dipole is unchecked. Where two metals' barriers were calculated to differ by 0.65 eV or more, the measured difference was typically a third of that, so a ranking of metals is the calculation's, and may not hold in real contacts. The 25 electron barriers that were calculated at 0.6 eV or less, with 1.5 eV or more for holes, were 0.5 eV too low on average. About a fifth of the library was added after this comparison: most of its magnets, ordered alloys and semimetals, every crystal of over 24 atoms, and those with Pr, Nd or a noble gas. Eleven electron barriers with those metals, seven of them Cr's, were then 0.77 eV off, or 0.43 without Cr on BN, which was 2.2 eV too low. Three more were stopped unfinished.", "properties": {"electron barrier": {"bar": "missed, with an error in a change of substrate of 0.63 eV, against a bar of 0.40 and 1.31 for predicting no change", "least_change_taken_as_resolved": "0.65 eV"}, "hole barrier": {"bar": "missed, with an error in a change of substrate of 0.80 eV, against a bar of 0.40 and 1.71 for predicting no change", "least_change_taken_as_resolved": "0.8 eV"}}, "failed": {"a barrier's change between two metals on one substrate": "an error of 0.44 eV, against a bar of 0.40 and 0.38 for predicting no change", "work of separation": "an error in a change of 1.04 J/m², against a bar of 0.45 and 0.54 for predicting no change"}}, "known_limit": "Against measurements of liquid metals on crystals with a gap, this method's works of separation did worse than predicting no change. They are those of ideal, clean faces, and can be many times the measured ones, above all on diamond, SiC and nitrides.", "warnings": ["Only those faces of Si₃N₄ that have small cells were tried, so it may have one of lower energy.", "Nothing tests how far the two crystals would react in time, or whether this interface could be grown. Other faces, endings or oxygen contents can give very different values."], "caution": "Some of these results are doubtful; see the notes after them.", "substrate": {"formula": "Si3N4", "space_group": "P31c", "lattice_lengths_A": [7.744, 7.744, 5.614], "face": "(10-10)", "cells_in_the_ending": 1, "outer_planes_before_relaxing": "Si, SiN at 0.7 Å, N₄ at 1.2 Å, Si at 1.7 Å (the cut goes through a plane of Si₂, and leaves it partly filled, with Si)", "on_the_relaxed_bare_face": "each element's outermost atom lies at a depth of 0.0 Å for Si and 0.1 Å for N", "hse06_gap_eV": 6.14, "r2scan_rvv10_gap_without_spin_orbit_coupling_eV": 5.31, "spin_orbit_coupling_included": false, "bare_ionisation_energy_eV": 6.66, "bare_electron_affinity_eV": 0.52}, "film": {"formula": "Ti2O3", "space_group": "R-3c", "lattice_lengths_A": [5.09, 5.09, 13.769], "face": "(01-12)", "cells_in_the_ending": 1, "outer_planes_before_relaxing": "O₂, Ti₂ at 0.5 Å, O₂ at 1.2 Å, Ti₂ at 1.9 Å", "on_the_relaxed_bare_face": "each element's outermost atom lies at a depth of 0.0 Å for O and 0.5 Å for Ti", "note": "The lattice lengths are the unstrained crystal's, and the bare levels the strained film's.", "bare_work_function_eV": 3.01}, "fit": "3 cells of Ti₂O₃(01-12) on 2 of Si₃N₄(10-10), with [01-1-1] along [0001], in 86.9 Å² and 288 atoms; the film is strained by +3.0% and +1.4% in the plane and −1.9% along its normal", "values": {"electron_barrier_eV": 3.64, "hole_barrier_eV": 2.5, "work_of_separation_J_per_m2": 2.24, "shortest_distance_across_A": 1.69, "interface_dipole_eV": -1.16}, "standard_errors": {}, "definitions": {"electron_barrier_eV": "The substrate's conduction edge less the Fermi level.", "hole_barrier_eV": "The Fermi level less the substrate's valence edge.", "work_of_separation_J_per_m2": "The energy to part the interface into two relaxed slabs, with the film still strained.", "shortest_distance_across_A": "The shortest distance between an atom of the substrate and one of the film.", "interface_dipole_eV": "How far joining raises the film's levels against the substrate's, from where a common vacuum level puts them."}, "search": ["the learned potential PET-MAD, with D3's dispersion, relaxed 64 placings of 2 pairs of endings, and has a work of separation of 2.50 J/m² for this one", "Si₃N₄ ends, before relaxing and in one cell of its face, in Si, SiN at 0.7 Å, N₄ at 1.2 Å, Si at 1.7 Å (the cut goes through a plane of Si₂, and leaves it partly filled, with Si)", "Ti₂O₃ ends, before relaxing and in one cell of its face, in O₂, Ti₂ at 0.5 Å, O₂ at 1.2 Å, Ti₂ at 1.9 Å"], "other_endings": ["in the same DFT with Si₃N₄ ending in N₂, Si₂N at 0.5 Å, Si at 1.1 Å, Si at 1.7 Å (the cut goes through a plane of N₄, and leaves it partly filled, with N₂), which ranks 0.48 J/m² behind: electron barrier 3.44 eV, hole barrier 2.70 eV, dipole −2.73 eV and work of separation 1.98 J/m², with a bare ionisation energy of 8.44 eV for Si₃N₄ and O–Si nearest across (its joined cell's furthest atom, of O, moved 2.14 Å; less sure, for a rearranged joined cell, a rearranged bare slab and the start of a reaction or of mixing)"], "bonding": "shortest distance across 1.69 Å (O–Si, the film's atom first); contacts within 1.17 times their covalent radii and 0.7 Å of both atoms' shortest: O–Si 2.3 per nm² at 1.69–1.75 Å, Ti–N 6.9 per nm² at 1.90–2.36 Å, Ti–Si 3.5 per nm² at 2.45–2.68 Å", "structure": {"cell_A": [[5.614, 0.0, 0.0], [0.0, 15.488, 0.0], [0.0, 0.0, 48.0]], "symbols": "Si Si N N N N N Si Si Si Si N N N N N N Si Si Si Si N N N N N Si Si Si Si N N N N N Si Si Si Si N N N N N N Si Si Si Si N N N N N Si Si Si Si N N N N N Si Si Si Si N N N N N N Si Si Si Si N N N N N Si Si Si Si N N N N N Si Si Si Si N N N N N N Si Si Si Si N N N N N Si Si Si Si N N N N N Si Si Si Si N N N N N N Si Si Si Si N N N N N Si Si Si Si N N N N N Si Si Si Si N N N N N N Si Si Si Si N N N N N Si Si O O Ti Ti O O Ti Ti O O O O Ti Ti O O Ti Ti O O O O Ti Ti O O Ti Ti O O O O Ti Ti O O Ti Ti O O O O Ti Ti O O Ti Ti O O O O Ti Ti O O Ti Ti O O O O Ti Ti O O Ti Ti O O O O Ti Ti O O Ti Ti O O O O Ti Ti O O Ti Ti O O O O Ti Ti O O Ti Ti O O O O Ti Ti O O Ti Ti O O O O Ti Ti O O Ti Ti O O", "substrate_atoms": 168, "positions_from_the_learned_potential_A": [[5.57, 0.75, 7.11], [2.64, 2.34, 7.74], [1.6, 1.05, 7.25], [4.28, 1.63, 7.58], [2.19, 3.83, 7.39], [0.08, 6.88, 7.6], [2.95, 6.31, 7.96], [1.68, 7.31, 8.21], [4.45, 6.42, 8.72], [4.41, 1.58, 9.4], [2.66, 4.72, 8.7], [4.35, 4.86, 9.4], [2.89, 2.3, 9.55], [1.59, 7.73, 9.88], [4.46, 7.7, 9.9], [0.17, 2.43, 9.89], [1.47, 4.97, 10.02], [5.58, 4.11, 10.33], [1.6, 1.61, 10.41], [1.62, 6.41, 10.97], [4.44, 7.4, 11.57], [0.22, 6.51, 11.99], [3.02, 6.5, 11.97], [5.3, 3.87, 12.06], [1.53, 1.69, 12.14], [4.34, 1.16, 12.44], [5.61, 2.3, 12.71], [5.61, 5.22, 13.1], [2.81, 1.35, 13.26], [2.81, 6.17, 13.64], [1.53, 5.03, 13.92], [4.34, 5.56, 14.22], [2.49, 7.74, 14.3], [0.22, 2.66, 14.4], [3.02, 2.63, 14.42], [1.64, 3.56, 14.83], [4.45, 2.56, 15.41], [4.45, 5.5, 15.95], [2.81, 0.22, 15.98], [4.34, 1.03, 16.23], [3.02, 6.32, 16.51], [1.64, 3.87, 16.53], [4.45, 3.87, 16.53], [0.22, 6.32, 16.55], [1.53, 1.03, 16.84], [5.61, 0.22, 17.08], [1.64, 5.5, 17.11], [1.64, 2.56, 17.65], [4.45, 3.56, 18.23], [0.22, 2.63, 18.64], [3.02, 2.66, 18.67], [5.3, 0.0, 18.77], [1.53, 5.56, 18.84], [4.34, 5.03, 19.15], [5.61, 6.17, 19.42], [5.61, 1.35, 19.8], [2.81, 5.22, 19.97], [2.81, 2.3, 20.35], [1.53, 1.16, 20.62], [4.33, 1.66, 20.93], [2.48, 3.88, 21.01], [0.25, 6.51, 21.09], [3.04, 6.51, 21.09], [1.65, 7.42, 21.51], [4.46, 6.45, 22.06], [4.45, 1.61, 22.67], [2.83, 4.11, 22.69], [4.35, 4.95, 22.92], [3.04, 2.47, 23.22], [1.65, 15.49, 23.22], [4.46, 15.48, 23.33], [0.23, 2.5, 23.16], [1.59, 4.91, 23.62], [0.02, 4.13, 23.73], [1.63, 1.64, 23.72], [1.67, 6.46, 24.41], [4.52, 7.48, 24.79], [0.21, 6.52, 25.34], [3.02, 6.87, 25.42], [5.15, 3.9, 25.38], [1.47, 1.74, 25.43], [4.3, 1.25, 25.84], [5.6, 2.4, 26.08], [2.77, 1.89, 26.52], [5.57, 8.5, 7.11], [2.64, 10.08, 7.74], [1.6, 8.8, 7.25], [4.28, 9.38, 7.58], [2.19, 11.58, 7.39], [0.08, 14.63, 7.6], [2.95, 14.06, 7.96], [1.68, 15.06, 8.21], [4.45, 14.17, 8.72], [4.41, 9.33, 9.4], [2.66, 12.46, 8.7], [4.35, 12.6, 9.4], [2.89, 10.05, 9.55], [1.59, 15.47, 9.88], [4.46, 15.45, 9.9], [0.17, 10.17, 9.89], [1.47, 12.72, 10.02], [5.58, 11.85, 10.33], [1.6, 9.36, 10.41], [1.62, 14.16, 10.97], [4.44, 15.14, 11.57], [0.22, 14.25, 11.99], [3.02, 14.25, 11.97], [5.3, 11.62, 12.06], [1.53, 9.43, 12.14], [4.34, 8.9, 12.44], [5.61, 10.05, 12.71], [5.61, 12.97, 13.1], [2.81, 9.09, 13.26], [2.81, 13.92, 13.64], [1.53, 12.77, 13.92], [4.34, 13.3, 14.22], [2.49, 15.49, 14.3], [0.22, 10.41, 14.4], [3.02, 10.37, 14.42], [1.64, 11.3, 14.83], [4.45, 10.3, 15.41], [4.45, 13.24, 15.95], [2.81, 7.97, 15.98], [4.34, 8.77, 16.23], [3.02, 14.07, 16.51], [1.64, 11.62, 16.53], [4.45, 11.62, 16.53], [0.22, 14.07, 16.55], [1.53, 8.77, 16.84], [5.61, 7.97, 17.08], [1.64, 13.24, 17.11], [1.64, 10.3, 17.65], [4.45, 11.3, 18.23], [0.22, 10.37, 18.64], [3.02, 10.41, 18.67], [5.3, 7.74, 18.77], [1.53, 13.3, 18.84], [4.34, 12.77, 19.15], [5.61, 13.92, 19.42], [5.61, 9.09, 19.8], [2.81, 12.97, 19.97], [2.81, 10.05, 20.35], [1.53, 8.9, 20.62], [4.34, 9.46, 20.91], [2.49, 11.63, 21.02], [0.21, 14.27, 21.12], [3.04, 14.23, 21.16], [1.65, 15.16, 21.53], [4.46, 14.18, 22.18], [4.45, 9.43, 22.62], [2.79, 11.87, 22.71], [4.32, 12.67, 23.06], [3.02, 10.21, 23.19], [1.64, 7.72, 23.19], [4.49, 7.79, 23.13], [0.2, 10.26, 23.26], [1.52, 12.66, 23.62], [5.61, 11.86, 23.92], [1.62, 9.36, 23.7], [1.65, 14.21, 24.39], [4.42, 15.16, 25.08], [0.32, 14.39, 25.51], [2.95, 14.35, 25.54], [5.38, 11.57, 25.66], [1.56, 9.31, 25.41], [4.41, 8.91, 25.71], [0.11, 9.9, 26.08], [2.8, 8.49, 26.26], [0.43, 3.15, 40.89], [3.24, 2.36, 40.89], [1.52, 6.79, 40.36], [4.32, 3.87, 40.36], [2.68, 5.03, 39.91], [5.48, 5.63, 39.92], [1.03, 4.06, 39.2], [3.84, 1.44, 39.2], [1.97, 2.29, 38.6], [4.78, 3.21, 38.6], [3.84, 5.8, 37.31], [1.03, 4.87, 37.31], [4.78, 4.03, 36.79], [1.98, 1.46, 36.79], [0.33, 2.42, 36.15], [3.11, 3.09, 36.16], [4.26, 6.67, 35.5], [1.45, 4.03, 35.48], [5.18, 4.87, 35.02], [2.38, 5.8, 35.01], [1.41, 3.21, 33.65], [4.22, 2.28, 33.66], [2.34, 1.42, 33.18], [5.15, 4.06, 33.19], [3.5, 5.0, 32.6], [0.69, 5.65, 32.55], [1.85, 4.08, 31.87], [4.64, 1.41, 31.89], [2.73, 2.27, 31.44], [5.59, 3.22, 31.42], [4.6, 5.68, 30.21], [1.86, 4.9, 30.05], [5.53, 4.07, 29.6], [2.92, 6.58, 29.47], [1.05, 2.48, 29.09], [3.86, 3.05, 29.22], [4.93, 5.33, 26.58], [2.38, 3.91, 28.28], [0.54, 4.8, 27.83], [3.4, 5.47, 27.83], [0.43, 13.47, 40.89], [3.24, 12.68, 40.89], [1.52, 1.63, 40.36], [4.32, 14.2, 40.36], [2.68, 15.36, 39.91], [5.48, 0.47, 39.92], [1.03, 14.39, 39.2], [3.84, 11.77, 39.2], [1.97, 12.62, 38.6], [4.78, 13.53, 38.6], [3.84, 0.63, 37.31], [1.03, 15.2, 37.31], [4.78, 14.36, 36.79], [1.98, 11.79, 36.79], [0.33, 12.74, 36.15], [3.11, 13.41, 36.16], [4.26, 1.51, 35.5], [1.45, 14.35, 35.48], [5.18, 15.2, 35.02], [2.38, 0.64, 35.01], [1.41, 13.54, 33.65], [4.22, 12.61, 33.66], [2.34, 11.74, 33.18], [5.15, 14.38, 33.19], [3.49, 15.31, 32.56], [0.67, 0.48, 32.57], [1.85, 14.37, 31.87], [4.63, 11.7, 31.79], [2.81, 12.64, 31.33], [5.59, 13.5, 31.34], [4.48, 0.52, 30.09], [1.66, 15.18, 30.14], [5.51, 14.44, 29.55], [2.56, 1.37, 29.65], [1.24, 12.97, 28.26], [4.2, 13.3, 28.73], [4.76, 1.49, 28.17], [1.61, 14.48, 27.03], [0.21, 15.4, 27.93], [2.71, 0.63, 27.73], [0.43, 8.31, 40.89], [3.24, 7.52, 40.89], [1.52, 11.95, 40.36], [4.32, 9.04, 40.36], [2.68, 10.2, 39.91], [5.48, 10.79, 39.92], [1.03, 9.22, 39.2], [3.84, 6.6, 39.2], [1.97, 7.46, 38.6], [4.78, 8.37, 38.6], [3.84, 10.96, 37.31], [1.03, 10.03, 37.31], [4.78, 9.2, 36.79], [1.98, 6.63, 36.79], [0.33, 7.58, 36.15], [3.11, 8.25, 36.16], [4.26, 11.83, 35.5], [1.45, 9.19, 35.48], [5.18, 10.03, 35.02], [2.38, 10.96, 35.01], [1.41, 8.38, 33.65], [4.22, 7.45, 33.66], [2.34, 6.58, 33.18], [5.15, 9.22, 33.19], [3.49, 10.17, 32.57], [0.68, 10.82, 32.54], [1.81, 9.22, 31.83], [4.65, 6.59, 31.86], [2.8, 7.41, 31.38], [5.58, 8.37, 31.4], [4.53, 10.89, 30.09], [1.78, 10.33, 30.03], [0.18, 9.15, 29.58], [2.87, 11.96, 29.4], [1.47, 7.85, 29.06], [4.13, 8.17, 29.07], [5.11, 11.97, 27.51], [2.8, 9.33, 28.61], [0.34, 10.16, 27.73], [3.42, 11.04, 27.78]], "relaxed_positions_A": [[5.57, 0.75, 7.11], [2.64, 2.34, 7.74], [1.6, 1.05, 7.25], [4.28, 1.63, 7.58], [2.19, 3.83, 7.39], [0.08, 6.88, 7.6], [2.95, 6.31, 7.96], [1.68, 7.31, 8.21], [4.45, 6.42, 8.72], [4.41, 1.58, 9.4], [2.66, 4.72, 8.7], [4.35, 4.86, 9.4], [2.89, 2.3, 9.55], [1.59, 7.73, 9.88], [4.46, 7.7, 9.9], [0.17, 2.43, 9.89], [1.47, 4.97, 10.02], [5.58, 4.11, 10.33], [1.6, 1.61, 10.41], [1.62, 6.41, 10.97], [4.44, 7.4, 11.57], [0.22, 6.51, 11.99], [3.02, 6.5, 11.97], [5.3, 3.87, 12.06], [1.53, 1.69, 12.14], [4.34, 1.16, 12.44], [5.61, 2.3, 12.71], [5.61, 5.22, 13.1], [2.81, 1.35, 13.26], [2.81, 6.17, 13.64], [1.53, 5.03, 13.92], [4.34, 5.56, 14.22], [2.49, 7.74, 14.3], [0.22, 2.66, 14.4], [3.02, 2.63, 14.42], [1.64, 3.56, 14.83], [4.45, 2.56, 15.41], [4.45, 5.5, 15.95], [2.81, 0.22, 15.98], [4.34, 1.03, 16.23], [3.02, 6.32, 16.51], [1.64, 3.87, 16.53], [4.45, 3.87, 16.53], [0.22, 6.32, 16.55], [1.53, 1.03, 16.84], [5.61, 0.22, 17.08], [1.64, 5.5, 17.11], [1.64, 2.56, 17.65], [4.45, 3.56, 18.23], [0.22, 2.63, 18.64], [3.02, 2.66, 18.67], [5.3, 0.0, 18.77], [1.53, 5.56, 18.84], [4.34, 5.03, 19.15], [5.61, 6.17, 19.42], [5.61, 1.35, 19.8], [2.81, 5.22, 19.97], [2.81, 2.3, 20.35], [1.53, 1.16, 20.62], [4.33, 1.66, 20.93], [2.49, 3.88, 21.01], [0.24, 6.51, 21.09], [3.04, 6.51, 21.09], [1.65, 7.42, 21.52], [4.45, 6.46, 22.07], [4.45, 1.61, 22.67], [2.83, 4.11, 22.69], [4.35, 4.95, 22.91], [3.04, 2.46, 23.21], [1.66, 15.49, 23.22], [4.47, 15.48, 23.33], [0.23, 2.5, 23.16], [1.59, 4.91, 23.62], [0.02, 4.13, 23.74], [1.62, 1.64, 23.72], [1.66, 6.46, 24.43], [4.52, 7.49, 24.81], [0.19, 6.51, 25.34], [3.02, 6.86, 25.43], [5.14, 3.9, 25.38], [1.47, 1.74, 25.43], [4.3, 1.25, 25.88], [5.6, 2.41, 26.09], [2.76, 1.88, 26.54], [5.57, 8.5, 7.11], [2.64, 10.08, 7.74], [1.6, 8.8, 7.25], [4.28, 9.38, 7.58], [2.19, 11.58, 7.39], [0.08, 14.63, 7.6], [2.95, 14.06, 7.96], [1.68, 15.06, 8.21], [4.45, 14.17, 8.72], [4.41, 9.33, 9.4], [2.66, 12.46, 8.7], [4.35, 12.6, 9.4], [2.89, 10.05, 9.55], [1.59, 15.47, 9.88], [4.46, 15.45, 9.9], [0.17, 10.17, 9.89], [1.47, 12.72, 10.02], [5.58, 11.85, 10.33], [1.6, 9.36, 10.41], [1.62, 14.16, 10.97], [4.44, 15.14, 11.57], [0.22, 14.25, 11.99], [3.02, 14.25, 11.97], [5.3, 11.62, 12.06], [1.53, 9.43, 12.14], [4.34, 8.9, 12.44], [5.61, 10.05, 12.71], [5.61, 12.97, 13.1], [2.81, 9.09, 13.26], [2.81, 13.92, 13.64], [1.53, 12.77, 13.92], [4.34, 13.3, 14.22], [2.49, 15.49, 14.3], [0.22, 10.41, 14.4], [3.02, 10.37, 14.42], [1.64, 11.3, 14.83], [4.45, 10.3, 15.41], [4.45, 13.24, 15.95], [2.81, 7.97, 15.98], [4.34, 8.77, 16.23], [3.02, 14.07, 16.51], [1.64, 11.62, 16.53], [4.45, 11.62, 16.53], [0.22, 14.07, 16.55], [1.53, 8.77, 16.84], [5.61, 7.97, 17.08], [1.64, 13.24, 17.11], [1.64, 10.3, 17.65], [4.45, 11.3, 18.23], [0.22, 10.37, 18.64], [3.02, 10.41, 18.67], [5.3, 7.74, 18.77], [1.53, 13.3, 18.84], [4.34, 12.77, 19.15], [5.61, 13.92, 19.42], [5.61, 9.09, 19.8], [2.81, 12.97, 19.97], [2.81, 10.05, 20.35], [1.53, 8.9, 20.62], [4.34, 9.46, 20.91], [2.5, 11.63, 21.02], [0.21, 14.27, 21.12], [3.04, 14.23, 21.16], [1.65, 15.16, 21.53], [4.46, 14.18, 22.19], [4.45, 9.44, 22.63], [2.78, 11.87, 22.72], [4.31, 12.67, 23.07], [3.01, 10.21, 23.19], [1.64, 7.72, 23.2], [4.48, 7.79, 23.14], [0.19, 10.26, 23.27], [1.51, 12.66, 23.62], [5.6, 11.86, 23.96], [1.61, 9.37, 23.71], [1.67, 14.21, 24.4], [4.44, 15.15, 25.09], [0.34, 14.4, 25.51], [2.96, 14.34, 25.54], [5.37, 11.57, 25.68], [1.54, 9.31, 25.42], [4.41, 8.91, 25.74], [0.11, 9.92, 26.11], [2.8, 8.5, 26.29], [0.41, 3.15, 40.92], [3.22, 2.35, 40.92], [1.5, 6.79, 40.4], [4.3, 3.87, 40.39], [2.66, 5.03, 39.95], [5.46, 5.63, 39.96], [1.01, 4.06, 39.23], [3.82, 1.44, 39.23], [1.96, 2.29, 38.64], [4.77, 3.2, 38.64], [3.82, 5.79, 37.34], [1.02, 4.87, 37.35], [4.76, 4.03, 36.82], [1.96, 1.46, 36.83], [0.31, 2.41, 36.19], [3.09, 3.08, 36.2], [4.24, 6.67, 35.53], [1.43, 4.03, 35.52], [5.17, 4.87, 35.05], [2.36, 5.8, 35.05], [1.4, 3.21, 33.69], [4.2, 2.28, 33.69], [2.32, 1.41, 33.21], [5.13, 4.05, 33.22], [3.47, 5.01, 32.62], [0.67, 5.64, 32.57], [1.82, 4.06, 31.9], [4.6, 1.44, 31.89], [2.7, 2.27, 31.45], [5.53, 3.22, 31.44], [4.55, 5.7, 30.22], [1.8, 4.87, 30.08], [5.49, 4.05, 29.63], [2.84, 6.54, 29.46], [0.99, 2.43, 29.1], [3.82, 3.03, 29.15], [4.88, 5.34, 26.6], [2.28, 3.96, 28.31], [0.51, 4.85, 27.83], [3.38, 5.52, 27.85], [0.41, 13.47, 40.92], [3.22, 12.68, 40.92], [1.5, 1.63, 40.4], [4.3, 14.2, 40.39], [2.66, 15.36, 39.95], [5.46, 0.47, 39.96], [1.01, 14.38, 39.23], [3.82, 11.77, 39.23], [1.96, 12.62, 38.64], [4.77, 13.53, 38.64], [3.82, 0.63, 37.34], [1.02, 15.19, 37.35], [4.76, 14.36, 36.82], [1.96, 11.79, 36.83], [0.31, 12.74, 36.19], [3.09, 13.41, 36.2], [4.24, 1.5, 35.53], [1.43, 14.35, 35.52], [5.17, 15.19, 35.05], [2.36, 0.63, 35.05], [1.4, 13.54, 33.69], [4.2, 12.61, 33.69], [2.32, 11.74, 33.21], [5.13, 14.38, 33.22], [3.47, 15.32, 32.56], [0.65, 0.46, 32.58], [1.82, 14.33, 31.88], [4.62, 11.73, 31.82], [2.79, 12.62, 31.34], [5.58, 13.49, 31.37], [4.46, 0.56, 30.09], [1.67, 15.19, 30.15], [5.48, 14.47, 29.59], [2.53, 1.39, 29.67], [1.29, 12.93, 28.32], [4.19, 13.28, 28.77], [4.79, 1.44, 28.18], [1.62, 14.46, 27.07], [0.21, 15.38, 27.9], [2.7, 0.61, 27.75], [0.41, 8.31, 40.92], [3.22, 7.52, 40.92], [1.5, 11.95, 40.4], [4.3, 9.03, 40.39], [2.66, 10.19, 39.95], [5.46, 10.79, 39.96], [1.01, 9.22, 39.23], [3.82, 6.6, 39.23], [1.96, 7.45, 38.64], [4.77, 8.37, 38.64], [3.82, 10.96, 37.34], [1.02, 10.03, 37.35], [4.76, 9.19, 36.82], [1.96, 6.62, 36.83], [0.31, 7.58, 36.19], [3.09, 8.25, 36.2], [4.24, 11.83, 35.53], [1.43, 9.19, 35.52], [5.17, 10.03, 35.05], [2.36, 10.96, 35.05], [1.4, 8.37, 33.69], [4.2, 7.44, 33.69], [2.32, 6.58, 33.21], [5.13, 9.22, 33.22], [3.47, 10.16, 32.59], [0.66, 10.8, 32.57], [1.83, 9.19, 31.86], [4.63, 6.6, 31.87], [2.8, 7.44, 31.41], [5.58, 8.37, 31.42], [4.58, 10.84, 30.12], [1.75, 10.27, 30.1], [0.04, 9.2, 29.61], [2.76, 11.97, 29.37], [1.43, 7.83, 29.1], [4.08, 8.16, 29.09], [5.03, 11.96, 27.56], [2.72, 9.32, 28.65], [0.36, 10.14, 27.76], [3.43, 10.96, 27.8]], "largest_force_eV_per_A": 0.06}, "notes_on_the_results": {"warnings": ["Alone, the slab of Si₃N₄ has states deep in its gap, as a face that isn't fully reconstructed does. Its bare levels, the dipole and the work may therefore be far from a real surface's, and so may the line-up where the crystals hardly bond.", "The joined cell has rearranged, moving an atom of Ti in Ti₂O₃ by 2.1 Å, and another search could end elsewhere.", "The crystals have begun to react or mix, and the values include that. These atoms have lost at least half of their shortest bonds to their own crystal, and are bonded to the other: 1 Ti of Ti₂O₃ (from O to N)."]}, "run_times": ["structure search with the learned potential PET-MAD and D3 (288 atoms): 1,447 s on 16 vCPUs (AMD EPYC).", "r²SCAN+rVV10 potentials and edges of a bulk crystal in our DFT code (28 atoms): 8 s on 16 vCPUs (AMD EPYC).", "HSE06 band edges of a bulk crystal in our DFT code (28 atoms): 12 s on 16 vCPUs (AMD EPYC).", "r²SCAN+rVV10 relaxation of a slab in our DFT code, 6 runs (120 to 288 atoms): 111 to 3,709 s each on 16 vCPUs (AMD EPYC, Intel Xeon).", "r²SCAN+rVV10 single point of a slab in our DFT code, 2 runs (288 atoms): 197 to 470 s each on 60 vCPUs (AMD EPYC, Intel Xeon).", "r²SCAN+rVV10 single point of a slab in our DFT code, 3 runs (120 to 168 atoms): 51 to 125 s each on 16 vCPUs (Intel Xeon)."]}